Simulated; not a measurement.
{"formula": "Sr7H12At2", "space_group": "P-6", "property": "Bader charges", "method": {"name": "r²SCAN, with Bader's analysis of the density", "program": "our DFT code", "known_error": "In our tests on over 100 crystals, our DFT code's and VASP's mean charges of an element differed by 0.01 e in the median, and by about 0.3 e at most, in perchlorates, where our DFT code's match a calculation with all the electrons."}, "notes": ["A Bader charge is not an oxidation state: in a salt it's usually smaller, and in an alloy it also counts how the atoms share the space.", "Our own script averages the atoms' charges, and gives any maximum of the density on a bond between two like atoms of a non-metal or metalloid to those atoms.", "The values leave out spin–orbit coupling.", "The remaining notes are on the crystal's structure and ground state.", "Nearly all the compounds of At from which the hull is built are copies of like elements' compounds, so a missing competing phase is likelier than usual.", "Spin–orbit coupling, left out unless a result names it, is strong in At. In our r²SCAN tests it raised four astatides' formation energies by 0.2 eV per At atom, lowered KAtF₄'s by as much, and narrowed the astatides' gaps by up to 0.9 eV.", "The gap in r²SCAN is typically 20 to 30% too narrow, by our tests.", "With spin–orbit coupling a gap in r²SCAN is usually too narrow, so it needn't be nearer the real one than the gap without."], "values": {"mean_charges_e": {"Sr": 1.5, "H": -0.75, "At": -0.75}, "mean_basin_volumes_Å3": {"Sr": 19.3, "H": 13.2, "At": 43.0}}, "structure": {"cell": {"a": 10.293, "c": 4.139}, "sites": [["Sr", "1a", 0, 0, 0], ["Sr", "3j", 0.3978, 0.0823, 0], ["Sr", "3k", 0.0923, 0.7148, 0.5], ["H", "3j", 0.1248, 0.2696, 0], ["H", "3j", 0.4197, 0.3566, 0], ["H", "3k", 0.0507, 0.4388, 0.5], ["H", "3k", 0.2078, 0.1003, 0.5], ["At", "1c", "1/3", "2/3", 0], ["At", "1f", "2/3", "1/3", 0.5]], "relaxed_in": "r²SCAN", "starting_structure": "a guess, made by putting other elements into another crystal's structure, with its cell estimated from like compounds, by learned potentials and a fit to DFT's volumes"}, "ground_state": {"method": "r²SCAN", "program": "our DFT code", "energy_above_hull_meV_per_atom": 30, "magnetic_order": "none"}, "run_times": {"this_property": ["Our DFT code, r²SCAN single point with Bader charges (21 atoms, 144 k-points): 36 s on 4 vCPUs (Intel Xeon)."]}}